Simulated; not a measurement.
{"material": "amorphous As₃₅Te₆₅", "family": "chalcogenide glasses", "design": {"Ge": 0, "As": 35, "Sb": 0, "Si": 0, "Ga": 0, "chalcogens": {"Te": 100}}, "nominal_atomic_percent": {"As": 35, "Te": 65.0}, "method": "One small cell of this glass, which a learned potential quenched from the melt. r²SCAN-D3 in the DFT code relaxed the atoms without spin, in a cell whose volume the potential had set, and HSE06 was run on the result. A gap lies between a cell's highest filled and lowest empty levels at Γ. The gap without tail states leaves about four orbitals per hundred atoms out of each band. The formation energy is from the elements' crystals, with no correction. The quench is many orders of magnitude faster than any real melt's, and the glass has no hydrogen or pores, so a deposited film may be denser or lighter. This composition may crystallise or unmix when it is really melted. In tests r²SCAN-D3 lowered the potential's resting cells by 20 to 75 meV/atom, so the potential's structures are approximate.", "check_against_measurements": "None of these values has been checked against measurements.", "atoms_in_the_cell": {"As": 28, "Te": 52}, "shows_crystalline_order": false, "formation_energy_ev_per_atom": 0.108, "r2scan_gap_ev": 0.694, "r2scan_gap_without_tail_states_ev": 1.063, "hse06_gap_ev": 0.985, "hse06_gap_without_tail_states_ev": 1.377, "relaxation": {"converged": true, "steps": 31, "energy_change_ev": -3.244, "largest_force_left_ev_per_angstrom": 0.048}, "structure_from_the_learned_potential": {"cubic_cell_side_angstrom": 13.822, "positions_angstrom": {"As": [[13.494, 5.508, 2.939], [5.304, 13.141, 5.958], [13.224, 5.94, 7.773], [1.896, 5.392, 7.965], [3.439, 6.933, 10.917], [1.834, 4.144, 5.82], [7.803, 12.104, 9.275], [12.71, 12.329, 5.165], [8.168, 11.561, 3.887], [0.099, 8.704, 9.822], [13.245, 3.36, 13.077], [2.545, 10.765, 11.26], [12.992, 1.014, 5.289], [5.103, 7.451, 3.739], [6.143, 1.834, 8.504], [5.105, 8.509, 11.878], [13.024, 13.296, 13.463], [0.306, 12.096, 2.956], [10.271, 2.502, 6.707], [0.172, 5.077, 11.372], [13.742, 0.959, 7.641], [6.713, 4.632, 11.179], [5.397, 9.786, 4.669], [4.66, 12.386, 1.814], [7.714, 5.334, 5.021], [12.171, 9.312, 4.179], [7.915, 10.615, 11.289], [5.491, 6.177, 5.876]], "Te": [[11.309, 7.008, 3.278], [4.148, 8.984, 0.464], [2.607, 8.529, 8.928], [1.745, 10.229, 13.704], [8.833, 4.055, 8.339], [5.365, 11.155, 8.788], [10.123, 13.169, 3.155], [7.705, 7.305, 3.239], [7.91, 10.286, 1.6], [3.928, 13.004, 11.523], [8.468, 8.463, 9.835], [11.304, 0.958, 8.62], [9.185, 6.404, 6.902], [3.109, 0.039, 0.228], [9.664, 9.739, 5.319], [12.793, 7.059, 12.948], [5.26, 5.81, 9.362], [8.392, 1.671, 2.607], [10.546, 11.777, 7.05], [10.405, 3.485, 3.213], [11.858, 5.111, 9.856], [4.996, 0.52, 3.575], [3.173, 4.513, 13.238], [1.716, 0.9, 4.502], [12.122, 10.695, 1.919], [4.495, 3.774, 5.467], [6.883, 12.568, 0.388], [3.025, 10.241, 5.74], [12.603, 1.03, 1.775], [7.499, 0.698, 6.545], [0.932, 6.782, 0.994], [10.629, 3.117, 12.624], [9.272, 7.068, 12.151], [1.232, 2.474, 2.242], [1.528, 6.461, 4.603], [1.547, 9.78, 3.483], [4.949, 2.806, 11.919], [10.52, 13.477, 12.59], [12.73, 8.58, 7.484], [4.145, 3.96, 2.034], [6.901, 4.061, 1.497], [3.864, 0.676, 7.749], [12.397, 4.13, 5.964], [7.212, 0.514, 10.559], [0.081, 11.305, 10.474], [0.597, 12.258, 7.17], [6.54, 9.288, 7.045], [6.557, 6.577, 13.114], [10.48, 10.833, 11.837], [10.116, 5.02, 0.784], [1.715, 3.344, 9.562], [0.285, 1.245, 11.785]]}}, "structure_relaxed_by_dft": {"cubic_cell_side_angstrom": 13.822, "positions_angstrom": {"As": [[13.277, 5.836, 2.533], [5.938, 13.283, 5.829], [12.574, 6.237, 7.653], [1.213, 5.771, 7.732], [3.464, 6.785, 10.634], [1.327, 4.545, 5.593], [8.143, 12.23, 8.769], [12.942, 12.112, 5.036], [8.489, 11.393, 3.84], [0.221, 8.639, 10.73], [13.343, 3.563, 12.879], [2.786, 11.035, 10.917], [13.035, 0.842, 5.237], [4.895, 7.377, 3.695], [5.907, 1.907, 8.647], [5.301, 8.138, 11.621], [13.15, 13.542, 13.559], [0.436, 12.199, 2.914], [9.713, 1.899, 7.651], [0.207, 5.11, 11.009], [0.147, 0.743, 7.575], [6.304, 4.159, 11.373], [5.658, 9.619, 4.575], [5.018, 12.039, 1.838], [7.281, 5.133, 4.953], [12.24, 9.388, 4.333], [8.216, 10.908, 10.912], [5.176, 6.2, 5.882]], "Te": [[11.14, 7.077, 3.416], [4.577, 9.134, 0.191], [3.02, 8.197, 8.379], [2.104, 10.075, 13.226], [8.569, 4.161, 8.673], [4.944, 10.211, 8.713], [10.414, 13.101, 3.073], [7.509, 7.056, 3.148], [8.348, 10.116, 1.508], [4.24, 13.075, 11.638], [8.624, 8.515, 9.905], [11.815, 0.652, 9.208], [9.034, 6.036, 6.746], [3.433, 13.61, 0.396], [9.824, 9.837, 5.462], [12.462, 7.625, 12.685], [5.476, 5.656, 9.398], [8.496, 1.423, 3.247], [10.588, 12.389, 7.706], [10.241, 3.607, 3.483], [11.718, 4.93, 9.761], [5.082, 0.37, 3.476], [2.838, 4.92, 13.412], [1.836, 0.884, 4.519], [12.316, 10.543, 1.999], [3.875, 3.889, 5.633], [7.305, 12.461, 0.567], [3.489, 10.646, 5.666], [12.577, 1.324, 1.746], [7.071, 1.911, 6.225], [0.682, 7.405, 0.774], [10.73, 3.148, 12.415], [8.927, 6.97, 12.237], [1.4, 2.458, 2.251], [1.271, 6.787, 4.225], [2.185, 10.228, 3.216], [4.133, 2.903, 12.063], [10.64, 13.644, 12.723], [12.586, 8.684, 8.541], [3.859, 4.425, 2.309], [6.277, 3.455, 1.581], [4.249, 0.075, 7.755], [11.379, 3.232, 6.146], [7.824, 0.644, 10.096], [0.014, 11.306, 10.894], [0.691, 12.028, 7.166], [6.786, 9.08, 6.93], [6.304, 6.142, 13.195], [10.68, 10.962, 11.859], [10.166, 4.932, 0.614], [1.516, 3.663, 9.201], [0.589, 1.384, 11.895]]}}, "run_times": ["a learned potential's quench at 0.5 K/ps in LAMMPS, 4 melts to a run, 4 runs (400 atoms): 6,215 to 6,298 s each on 4 vCPUs (AMD EPYC).", "a learned potential's quench of 6 small cells in LAMMPS (80 atoms): 223 s on 4 vCPUs (AMD EPYC).", "r²SCAN-D3 relaxation, 6 runs (80 atoms): 225 to 661 s each on 16 vCPUs (Intel Xeon).", "r²SCAN-D3 single point, 6 runs (80 atoms): 19 to 65 s each on 16 vCPUs (AMD EPYC, Intel Xeon).", "HSE06 single point, 6 runs (80 atoms): 413 to 575 s each on 16 vCPUs (Intel Xeon)."]}